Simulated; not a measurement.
{"property": "energy of slip along a plane", "host": "InP", "host_structure": "zinc-blende", "slip": "slip by 1/6[1 1 -2] on (1 1 1), in the glide set", "condition": "−2% of biaxial strain", "series": ["The slip by 1/6[1 1 -2] on (1 1 1), in the glide set in zinc-blende InP, by biaxial strain"], "definition": "It's the generalised stacking-fault energy: the excess over the perfect crystal, for each unit of area, as the crystal above a plane slips on that below. Its highest value is the unstable fault energy, and isn't a dislocation's Peierls barrier. On the straight path the atoms and the cell relax only along the normal. No atom relaxes along the vector, and the plane keeps its smallest cell, so a lower route may exist. The strain lies in the fault's plane, and the crystal is free along the normal.", "method": "r²SCAN, with plane waves and PAW, in a leaning periodic cell of 12 atoms with no vacuum, and one slip plane in its 21 Å. The learned potential PET-MAD mapped 99 shifts, up to 0.8 Å to either side of the straight path, in the unstrained neutral crystal. It found no route over 4% lower, and r²SCAN's top fell by under 2% when it was shaken and freed sideways. The plane waves faded out smoothly about a cutoff of 360 eV, with Gaussian smearing of 0.05 eV, and energies are taken to zero width. It was relaxed on 7×7×1 k-points, and its energy is on 11×11×1. The DFT code's search for lower electronic states ran on each final structure, and included magnetic ones. HSE06, PBEsol and LDA repeated the highest points and the end as single points on r²SCAN's structures, at 300, 300 and 300 eV. The structures were scaled by 0.995 for PBEsol and 0.987 for LDA, which brings the pure host to that functional's own volume. HSE06 took the coarser mesh, and its energies add r²SCAN's change from that to the finer one. There is no spin–orbit coupling, and no vibration or temperature. Neighbours are listed out to 3.12 Å, or to 1.22 times the nearest one's distance if that is more.", "known_errors": "The energy of slip hasn't been checked against measurements. Cells half as long again moved six curves' tops by 0.3% on average. A search on a wider grid, with about four times the points, found no lower unbroken path for any of 20 curves drawn at random. The effect of strain or of carriers hasn't been checked against measurements.", "geometry_r2SCAN": {"vector_in_the_printed_cells_ang": [2.047, 1.182, 0.0], "its_length_ang": 2.363, "gap_between_the_atomic_planes_ang": 0.901}, "straight_path": {"highest_energy_mJ_per_m2": {"r2SCAN": 1184, "HSE06": 1194, "PBEsol": 1177, "LDA": 1239}, "its_share_of_the_vector": 0.5, "steepest_slope_r2SCAN_GPa": 16.41, "curve_r2SCAN": {"share_of_the_vector": [0.1, 0.2, 0.3, 0.4, 0.5, 0.6, 0.7, 0.8, 0.9, 1.0], "energy_mJ_per_m2": [198, 573, 906, 1114, 1184, 1117, 911, 581, 209], "restoring_stress_GPa": [14.29, 15.98, 11.71, 5.89, 0.05, -5.78, -11.58, -15.86, -14.17, 0.0], "expansion_along_the_normal_ang": [0.04, 0.12, 0.2, 0.25, 0.27, 0.25, 0.2, 0.12, 0.05, 0.0], "gap_on_the_mesh_eV": [1.55, 1.14, 0.87, 0.74, 0.7, 0.74, 0.88, 1.16, 1.54, 1.79], "shortest_distance_across_the_plane_ang": ["P–In 2.45", "P–In 2.41", "P–In 2.39", "P–In 2.39", "P–In 2.39", "P–In 2.39", "P–In 2.39", "P–In 2.41", "P–In 2.45", "P–In 2.53"]}, "at_the_highest_point_r2SCAN": {"on_the_coarser_mesh_mJ_per_m2": 1184, "nearest_inequivalent_atoms": [{"element": "P", "height_ang": -4.04, "neighbours_ang": "3 In at 2.531, 1 In at 2.541", "bader_charge_e": -0.97}, {"element": "In", "height_ang": -3.13, "neighbours_ang": "1 P at 2.515, 3 P at 2.531", "bader_charge_e": 1.0}, {"element": "P", "height_ang": -0.61, "neighbours_ang": "2 In at 2.387, 1 In at 2.515", "bader_charge_e": -0.98}, {"element": "In", "height_ang": 0.61, "neighbours_ang": "2 P at 2.387, 1 P at 2.524", "bader_charge_e": 0.94}, {"element": "P", "height_ang": 3.14, "neighbours_ang": "1 In at 2.524, 3 In at 2.532", "bader_charge_e": -0.97}, {"element": "In", "height_ang": 4.05, "neighbours_ang": "3 P at 2.532, 1 P at 2.541", "bader_charge_e": 0.98}], "cell_ang": [[4.093, 0.0, 0.0], [2.047, 3.545, 0.0], [1.023, 0.591, 20.975]], "atoms_ang": ["In 2.047 1.182 0.386", "P 2.047 1.182 2.927", "In 4.093 2.363 3.836", "P 4.093 2.363 6.377", "In 6.140 3.545 7.284", "P 6.140 3.545 9.799", "In 3.070 1.772 11.028", "P 3.070 1.772 13.552", "In 5.117 2.954 14.461", "P 5.117 2.954 17.002", "In 1.023 0.591 17.911", "P 1.023 0.591 20.452"]}}, "perfect_crystal_r2SCAN": {"space_group": "F-43m (216)", "unstrained_cell_to_which_the_indices_refer": {"a_ang": 5.907, "b_ang": 5.907, "c_ang": 5.907, "alpha": 90.0, "beta": 90.0, "gamma": 90.0}, "bulk_modulus_at_fixed_shape_and_sites_GPa": 68, "unstrained_gap_eV": 1.03, "stress_xx_yy_zz_GPa_tension_positive": [-3.1, -3.1, 0.0], "atoms": [{"element": "In", "neighbours_ang": "3 P at 2.529, 1 P at 2.551", "bader_charge_e": 0.98}, {"element": "P", "neighbours_ang": "3 In at 2.529, 1 In at 2.551", "bader_charge_e": -0.98}]}, "run_times": ["r²SCAN relaxation of the perfect crystal, in the DFT code (2 atoms): 7 s on 8 vCPUs (AMD EPYC).", "a search of paths of slip on the learned potential PET-MAD (8 atoms): 17 s on 16 vCPUs (AMD EPYC).", "r²SCAN single points of the perfect crystal, in the DFT code (12 atoms): 36 s on 8 vCPUs (Intel Xeon).", "r²SCAN relaxations and single points along a slip, in the DFT code, 2 runs (12 atoms): 40 to 225 s each on 16 vCPUs (Intel Xeon).", "HSE06 single points on r²SCAN's structures, in the DFT code (12 atoms): 85 s on 16 vCPUs (Intel Xeon 6975P-C).", "PBEsol search for the perfect crystal's volume, in the DFT code (2 atoms): 4 s on 8 vCPUs (AMD EPYC).", "PBEsol single points on r²SCAN's structures, in the DFT code (12 atoms): 27 s on 16 vCPUs (AMD EPYC).", "LDA search for the perfect crystal's volume, in the DFT code (2 atoms): 4 s on 8 vCPUs (AMD EPYC).", "LDA single points on r²SCAN's structures, in the DFT code (12 atoms): 16 s on 16 vCPUs (AMD EPYC)."]}